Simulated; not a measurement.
{"formula": "K2ZrAs2", "space_group": "Ibam", "property": "band gap", "method": {"name": "HSE06, without phonons or spin–orbit coupling, but for the values that name the coupling", "program": "dft", "known_error": "In our tests on 150 semiconductors to which it gave 1 to 4 eV, HSE06 missed the measured gap by 0.3 eV on average, and was up to about 1 eV too narrow in ionic ones."}, "notes": ["HSE06's band edges were sought on its k-mesh, at points where the ground state's bands lie at or near their edges, and where its own levels pointed to a narrower gap. So a place that symmetry doesn't fix is usually taken from those bands, and is only rough.", "Coordinates of k are in the reciprocal axes of the conventional cell."], "values": {"band_gap_eV": 1.23, "gap_type": "indirect", "valence_top_at": "near k = (0.33, 1, 0)", "conduction_bottom_at": "zone-boundary point k = (0, 1, 0)", "least_direct_gap_eV": 1.26, "least_direct_gap_at": "zone-boundary point k = (0, 1, 0)", "band_gap_with_spin_orbit_eV": 1.22}, "structure": {"cell": {"a": 7.387, "b": 13.291, "c": 6.859}, "sites": [["K", "8j", 0.1402, 0.3474, 0], ["Zr", "4a", 0, 0, 0.25], ["As", "8j", 0.1943, 0.1011, 0]], "relaxed_in": "r²SCAN+rVV10", "starting_structure": "a guess, made by putting other elements into another crystal's structure, and relaxing or resizing it with learned potentials"}, "ground_state": {"method": "r²SCAN+rVV10", "program": "dft", "energy_above_hull_meV_per_atom": 41, "band_gap_eV": 0.94, "magnetic_order": "none"}, "notes_on_the_results": {"notes": ["At their nearest, the two edges' k-points lie 0.28 Å⁻¹ apart.", "The gap with spin–orbit coupling is HSE06's, less the 0.01 eV that the coupling takes from the gap in r²SCAN on this structure."]}, "run_times": {"this_property": ["HSE06 single point with band energies (10 atoms, 48 k-points, bands at 5 k-points): 28 s on 16 vCPUs (Intel Xeon).", "r²SCAN single point, 2 runs (10 atoms): 12 s (32 k-points) and 22 s (135 k-points) on 4 vCPUs (Intel Xeon).", "r²SCAN single point with band energies (10 atoms, 72 k-points, bands at 82 k-points): 10 s on 16 vCPUs (Intel Xeon).", "r²SCAN single point with band energies, 2 runs (10 atoms, 72 k-points): 18 s (bands at 10 k-points) and 20 s (bands at 19 k-points) on 4 vCPUs (Intel Xeon).", "r²SCAN+SOC single point with band energies (10 atoms, 48 k-points, with a search for the band edges over many further k-points): 20 s on 16 vCPUs (Intel Xeon).", "Together these used 20 vCPU-minutes.", "Of these, the runs added for a study of the band edges with spin–orbit coupling (methods run: r²SCAN, r²SCAN+SOC) used 13 vCPU-minutes.", "A calculation may also rest on runs that weren't added for it."]}}